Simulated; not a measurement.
{"series": "Competing phases: perovskite SrTiO₃ with 2 M for Sr in 8 formula units, with its cations in a quasi-random order, stress-free", "what_changes": "M", "about": "These values are gathered from the members' own records, and the series may have further members that aren't given here. A pair of members is compared in the methods that have both. The methods disagree on it if two put it in opposite orders, each by more than any stated margin, and it's otherwise too close to tell if one is within that margin. Signs are counted likewise. A percentage is null where the mean size is within the margin. Agreement between methods doesn't show that they're right.", "quantities": [{"quantity": "its energy over the compounds into which it could split, in meV per formula unit", "methods_and_checks": ["DFT in VASP at 0 K, in small ordered cells, from structures that the learned potential PET-MAD proposed. Each functional has its own relaxations, but for HSE06, which is on the r²SCAN+rVV10 structures. For such cells it has no check against measurements. A doped cell is one arrangement in one shape of cell, either of which can decide the sign of a change."], "members": [{"member": "Ba", "note": "As the cell repeats, its added Ba atoms form endless rows of sites under 4 Å apart.", "r²SCAN+rVV10": 12.9, "PBEsol": 12.0, "LDA": 14.8, "HSE06": 13.2}, {"member": "Ca", "note": "As the cell repeats, its added Ca atoms form endless rows of sites under 4 Å apart. ", "r²SCAN+rVV10": 54.9, "PBEsol": 46.9, "LDA": 55.1, "HSE06": 49.8}, {"member": "Pb", "note": "As the cell repeats, its added Pb atoms form endless rows of sites under 4 Å apart.", "r²SCAN+rVV10": 17.5, "PBEsol": 14.0, "LDA": 12.0, "HSE06": 31.5}], "agreement": {"margin": 1.5, "all methods": {"on_each_member's_sign": {"agree": 3, "disagree": 0}, "on_each_pair's_order": {"agree": 2, "disagree": 1}}, "PBEsol against r²SCAN+rVV10": {"on_each_member's_sign": {"agree": 3, "disagree": 0}, "on_each_pair's_order": {"agree": 3, "disagree": 0}, "mean_difference": -4.13, "mean_absolute_difference_as_percent_of_the_mean_size": 14.5, "mean_absolute_difference_in_changes_between_members_as_percent_of_their_mean_size": 16.9}, "LDA against r²SCAN+rVV10": {"on_each_member's_sign": {"agree": 3, "disagree": 0}, "on_each_pair's_order": {"agree": 2, "disagree": 1}, "mean_difference": -1.13, "mean_absolute_difference_as_percent_of_the_mean_size": 8.9, "mean_absolute_difference_in_changes_between_members_as_percent_of_their_mean_size": 17.6}, "HSE06 against r²SCAN+rVV10": {"on_each_member's_sign": {"agree": 3, "disagree": 0}, "on_each_pair's_order": {"agree": 3, "disagree": 0}, "mean_difference": 3.07, "mean_absolute_difference_as_percent_of_the_mean_size": 22.7, "mean_absolute_difference_in_changes_between_members_as_percent_of_their_mean_size": 45.5}}}]}